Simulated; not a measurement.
{"formula": "InSbTe3", "space_group": "Pnma", "property": "pair of antisites", "of": {"defect": "two of In, Sb and Te on each other's sites", "charge": 0}, "method": {"name": "r²SCAN+rVV10 supercell, relaxed in a fixed cell", "program": "dft", "known_error": "It wasn't checked against measurement; in our tests larger cells changed it by up to 0.52 eV, and may change it by more where the two atoms aren't neighbours or leave their sites."}, "notes": ["Only the neutral defect was calculated, though in a crystal with a gap a charged one may cost less.", "The values leave out spin–orbit coupling.", "The remaining notes are on the crystal's structure and ground state.", "Without spin–orbit coupling, a narrow gap in r²SCAN+rVV10 of a compound of Sb, Te, Hg or Tl can be too wide as well as too narrow."], "values": {"energy_to_exchange_two_nearby_atoms_eV": null}, "structure": {"cell": {"a": 10.872, "b": 4.399, "c": 14.585}, "sites": [["In", "4c", 0.1014, 0.25, 0.0734], ["Sb", "4c", 0.0293, 0.25, 0.6233], ["Te", "4c", 0.0568, 0.25, 0.8817], ["Te", "4c", 0.1469, 0.25, 0.4532], ["Te", "4c", 0.2929, 0.25, 0.1949]], "relaxed_in": "r²SCAN+rVV10", "starting_structure": "a guess, made by putting other elements into another crystal's structure, and relaxing or resizing it with learned potentials"}, "ground_state": {"method": "r²SCAN+rVV10", "program": "dft", "energy_above_hull_meV_per_atom": 36, "magnetic_order": "none"}, "notes_on_the_results": {"notes": ["Its energy isn't settled. Of the 33 atoms over 5.1 Å away, it moves 33 by more than the 0.5 Å that is allowed. The largest such move is Te's 1.12 Å, so the supercell may be too small for it, or the crystal unstable. The crystal itself has a lower form, into which the defect lets it relax. With both atoms back on their own sites, the supercell of 60 atoms relaxes to 6 meV per atom under the crystal, or 0.38 eV in all. There Te has moved furthest, by 0.99 Å, and to within 0.1 Å the space group is Pmn2_1. In a supercell of 60 atoms that repeats every 10.9 Å, the calculation gave 0.12 eV for the exchange of In–Sb (5.14 Å). The swap is set against the supercell relaxed without it, which lies 0.38 eV under the undistorted crystal. A lone swap's energy in this crystal may be very different, so nothing here counts as a value. A learned potential (PET-OMat) gave DFT its first guess."]}, "run_times": {"this_property": ["The learned potential PET-OMat, relaxations of a supercell with an antisite pair (60 atoms, 10 defect positions): 87 s on 16 vCPUs (Intel Xeon).", "r²SCAN+rVV10 relaxation in a fixed cell, 3 runs (60 atoms, 8 k-points): from 2.6 min (9 steps) to 8.0 min (17 steps) on 16 vCPUs (Intel Xeon), summing to 14 min.", "r²SCAN+rVV10 single point, 8 runs: from 33 s (20 atoms, 72 k-points) to 3.6 min (60 atoms, 8 k-points, spin-polarised) on 16 vCPUs, summing to 18 min.", "r²SCAN+rVV10 single point (20 atoms, 24 k-points): 21 s on 4 vCPUs (Intel Xeon).", "Together these used 8.7 vCPU-hours.", "Its runs, timed or not, include those on the perfect crystal."]}}